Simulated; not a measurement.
{"property": "local vibrational modes of a defect", "host": "hexagonal La₂O₃", "formula": "La2O3", "defect": "Si on a site of La paired with an interstitial H", "symbol": "Si_La–H_i", "charge": "+2", "space_group_of_the_host": "P-3m1", "series": ["Local modes of an interstitial H paired with another defect, in hexagonal La₂O₃", "Local modes of Si_La–H_i in hexagonal La₂O₃, by charge", "Local modes of Si_La–H_i(+2) across hosts"], "method": "Every value is calculated by DFT, and not measured, in the plane-wave PAW program VASP 6.6.1, and is in the meta-GGA r²SCAN unless it's under another method's name. The cell has 120 sites, on the lattice of r²SCAN in our DFT code, with one mean-value k-point, a cutoff of 500 eV and the PAW files H_GW, La_GW, O_GW_new and Si. Its charge has a uniform background, and its forces no correction for that. Each run began with a rough one in PBEsol, from neutral atoms, whose mismatch in charge can set off a BRMIX warning there. The form and spin that it starts from were the lowest at this charge in HSE06, in a search of many sites, shapes and spins in our DFT code, on an earlier build, in which this charge is stable for some Fermi levels. That leaves out states whose carrier spreads into the host's bands. Such a search misses a lower form in about 4% of cases. r²SCAN relaxed that start, and moved each light atom (H#2 and Si#1) by ±0.02 Å along three axes. The other force constants began as the perfect supercell's in r²SCAN, with guessed springs for new bonds. Those that a local mode needs were then calculated, by further moves along it, until at least 95% of it lay along calculated moves. That analysis is by our own code. To compare methods, the GGAs PBEsol and RPBE were each set to relax the defect in that cell, and to move it there along the highest of those modes, up to three (only the highest of a degenerate set), allowing for a small change in their shape. All keep that one lattice. Each method's own would change its values. A stretch's anharmonic levels solve Schrödinger's equation on r²SCAN's curve along that mode alone. That leaves out its coupling to bends, rotation and the neighbours' own motion, which matters most for H between two atoms or in a strong hydrogen bond. There is no dispersion term, spin–orbit coupling, temperature or zero-point expansion of the lattice.", "lab_check": "For modes of H, r²SCAN passed a check against 43 measured lines, mostly stretches, in Si, Ge, III–V and II–VI compounds and oxides. Taking the anharmonic fundamental where one is given, it was 3.3% off on average and 12% at worst, and its changes between defects in one host were 15% off, with the right sign in all 61 that were over 3%. Ten of those stretches have only a harmonic value, which was 5% too high on average. With the same anharmonic shifts, HSE06 was about 4% off (mostly too high), PBEsol 6% (mostly too low) and RPBE 3%. For modes of heavier atoms, r²SCAN passed a check against 45 measured lines in semiconductors, with none in an oxide. It found no mode for one. Its harmonic values of the rest were 2.0% off on average and 9% at worst, and its changes between defects in one host were 8% off, with the right sign in 269 of the 270 that were over 3%. HSE06 was about 2% off, and PBEsol and RPBE 3 to 4% too low. Over both H and heavier atoms, 45 isotope shifts were 4.6% off. Most of the measured lines were read in abstracts, reviews and tables, and no mode in a gap of the host's bands was among them.", "known_error": "Most defects' modes in such crystals differ by under 3% between this cell and a smaller one. But among those for which the smaller was given up, as here, they differed by up to 15%, and no cell larger than this one was tried. Harder PAW files at 950 eV changed 115 defects' modes by 0.5% on average and 7% at most. Moving every atom changed three defects' by at most 0.2%. A mode near a band's edge can count as local in one cell and not in another, and one can be missed if it's weakly localised, above all in a gap, or if it lies mostly on a displaced neighbour. Under 1,000 cm⁻¹ HSE06's values, which come from its forces, are now and then rough. ", "definitions": "A local mode here lies outside the perfect crystal's phonon bands (over 1% above their top, or in a gap and 2.5% clear of them), and has at least 30% of its kinetic energy on the light atoms and their neighbours. The defect's other atoms may have modes of their own, which are given apart, and only where they were calculated and lie over 2% above the bands. The point group is that of the atoms within about 3 Å of the defect, to 0.05 Å. Modes that it makes degenerate are given as one, at their mean, since the cell's shape and its k-points can split them, and can lower the point group too. Wavenumbers are harmonic unless they're called anharmonic, and are for each element's commonest isotope. Whether a mode shows in infrared absorption or Raman scattering isn't calculated. A light atom's force constants and own wavenumbers are with every other atom held, along its three principal axes, and aren't lines of a spectrum. Its quartiles are those of the wavenumbers among which its kinetic energy along that axis is shared once all atoms move. Inside the host's bands these are rough, since they rest mostly on the perfect crystal's force constants, and are no sharp lines. A small v is a vacancy.", "notes": ["A smaller cell, of 70 sites, was tried first and given up. A light atom's bond came out 0.7% off the search's.", "In a cell of 70 sites with one k-point its structure, its electrons or its highest mode changed, so the methods aren't compared there, and HSE06 wasn't run.", "Its values may then still depend on the cell's size and the k-points."], "structure_in_r²SCAN": {"shape": "One Si lies 0.89 Å from a 7-fold site of La, with 4 O at 1.65 to 1.67 Å. One H lies between the sites, with 1 O at 0.97 Å. Those two atoms are 2.49 Å apart.", "point_group": "C1, but within 0.15 Å of Cs", "atoms_Å": {"Si#1": "0.000 0.000 0.000", "H#2": "1.475 -0.896 1.799", "O#3": "2.106 -1.208 2.473", "O#4": "-1.401 0.805 0.316", "O#5": "0.052 -1.591 0.427", "O#6": "1.406 0.779 0.372", "O#7": "0.014 -0.032 -1.669", "La#8": "1.984 -3.447 0.862", "La#9": "3.971 -0.004 0.876", "La#10": "-0.074 -2.279 3.888"}, "largest_force_left_eV/Å": 0.004}, "electrons_in_r²SCAN": {"net_spin_μB": 0, "least_gap_within_one_spin_at_the_k_point_eV": 4.19, "energies_of_other_net_spins_above_it_unrelaxed_eV": {"2 μB": 4.26}}, "top_of_the_host's_phonon_bands_in_r²SCAN": "552 cm⁻¹, from the force constants of a perfect cell of 120 sites. Those lack the long-range field of the longest longitudinal optical waves, which may lie higher, or in a gap. Without that field a gap among the optical bands can also close, and a mode in it then isn't listed.", "local_modes": [{"r²SCAN_wavenumber_cm⁻¹": 3561, "degeneracy": 1, "lies": "545% above the host's phonon bands", "motion": "It mainly stretches O#3–H#2.", "shares_of_its_kinetic_energy": {"H#2": 0.94, "O#3": 0.06}, "moves_for_a_longest_of_1": {"H#2": "-0.65 0.33 -0.69", "O#3": "0.04 -0.02 0.04"}, "changes_of_bonds_with_those_moves": {"H#2–O#3": 1.06, "H#2–La#8": 0.19, "H#2–La#9": 0.25, "H#2–La#10": 0.3}, "direction_of_H#2's_move": "47° from the c axis", "isotopes_in_r²SCAN": [{"change": "D in place of H at H#2", "wavenumber_cm⁻¹": 2591, "shift_cm⁻¹": -969.5, "ratio_of_H's_to_D's": 1.374}, {"change": "¹⁸O in place of ¹⁶O at O#3", "wavenumber_cm⁻¹": 3549, "shift_cm⁻¹": -11.5}], "anharmonic_in_r²SCAN": {"fundamental_cm⁻¹": 3374, "change_from_the_harmonic_%": -5.3, "first_overtone_cm⁻¹": 6550, "fundamental_with_D_cm⁻¹": 2494, "ratio_of_H's_to_D's": 1.353, "change_in_O#3–H#2_in_Å_and_energy_in_eV": ["-0.254 2.908", "-0.127 0.495", "0.000 0.000", "0.127 0.267", "0.254 0.807", "0.382 1.391", "0.509 1.925"]}, "by_method_cm⁻¹": {"r²SCAN": 3561, "PBEsol": 3138, "RPBE": 3470}, "methods'_range_as_%_of_their_mean": 12.5}, {"r²SCAN_wavenumber_cm⁻¹": 880, "degeneracy": 1, "lies": "59% above the host's phonon bands", "shares_of_its_kinetic_energy": {"Si#1": 0.46, "O#4": 0.29, "O#5": 0.15, "H#2": 0.05, "O#6": 0.04}, "moves_for_a_longest_of_1": {"Si#1": "0.43 -0.38 0.05", "H#2": "0.49 -0.54 -0.69", "O#4": "-0.51 0.30 0.14", "O#5": "-0.05 0.42 -0.12", "O#6": "-0.19 -0.06 -0.05", "O#7": "-0.02 0.02 -0.05"}, "changes_of_bonds_with_those_moves": {"H#2–La#8": -0.83, "H#2–La#9": -0.5, "H#2–La#10": 0.49, "Si#1–O#4": 1.14, "Si#1–O#5": -0.83, "Si#1–O#6": -0.4}, "direction_of_Si#1's_move": "85° from the c axis", "isotopes_in_r²SCAN": [{"change": "D in place of H at H#2", "wavenumber_cm⁻¹": 878, "shift_cm⁻¹": -2.2, "ratio_of_H's_to_D's": 1.003}, {"change": "³⁰Si in place of ²⁸Si at Si#1", "wavenumber_cm⁻¹": 867, "shift_cm⁻¹": -13.2}], "by_method_cm⁻¹": {"r²SCAN": 880, "PBEsol": 881, "RPBE": 854}, "methods'_range_as_%_of_their_mean": 3.0}, {"r²SCAN_wavenumber_cm⁻¹": 871, "degeneracy": 1, "lies": "58% above the host's phonon bands", "shares_of_its_kinetic_energy": {"Si#1": 0.45, "O#6": 0.28, "O#5": 0.18, "H#2": 0.05}, "moves_for_a_longest_of_1": {"Si#1": "-0.39 -0.43 0.01", "H#2": "-0.54 -0.83 0.12", "O#3": "0.03 0.05 0.00", "O#4": "0.15 -0.03 -0.04", "O#5": "0.01 0.47 -0.15", "O#6": "0.50 0.29 0.16"}, "changes_of_bonds_with_those_moves": {"H#2–La#8": -0.63, "H#2–La#9": 0.79, "H#2–La#10": -0.76, "Si#1–O#4": -0.27, "Si#1–O#5": -0.89, "Si#1–O#6": 1.13}, "direction_of_Si#1's_move": "89° from the c axis", "isotopes_in_r²SCAN": [{"change": "D in place of H at H#2", "wavenumber_cm⁻¹": 864, "shift_cm⁻¹": -6.7, "ratio_of_H's_to_D's": 1.008}, {"change": "³⁰Si in place of ²⁸Si at Si#1", "wavenumber_cm⁻¹": 858, "shift_cm⁻¹": -13.1}], "by_method_cm⁻¹": {"r²SCAN": 871, "PBEsol": 852, "RPBE": 845}, "methods'_range_as_%_of_their_mean": 3.1}, {"r²SCAN_wavenumber_cm⁻¹": 834, "degeneracy": 1, "lies": "51% above the host's phonon bands", "motion": "H#2 moves across its bond to O#3: a bend, or wag.", "shares_of_its_kinetic_energy": {"H#2": 0.9, "Si#1": 0.03, "O#3": 0.02}, "moves_for_a_longest_of_1": {"H#2": "-0.59 0.35 0.72"}, "changes_of_bonds_with_those_moves": {"H#2–La#8": 0.68, "H#2–La#9": 0.66, "H#2–La#10": -0.66}, "direction_of_H#2's_move": "44° from the c axis", "isotopes_in_r²SCAN": [{"change": "D in place of H at H#2", "wavenumber_cm⁻¹": 606, "shift_cm⁻¹": -228.3, "ratio_of_H's_to_D's": 1.377}, {"change": "³⁰Si in place of ²⁸Si at Si#1", "wavenumber_cm⁻¹": 833, "shift_cm⁻¹": -1.0}]}, {"r²SCAN_wavenumber_cm⁻¹": 806, "degeneracy": 1, "lies": "46% above the host's phonon bands", "motion": "It mainly stretches O#7–Si#1.", "shares_of_its_kinetic_energy": {"O#7": 0.64, "Si#1": 0.23, "O#5": 0.05, "O#6": 0.05, "O#4": 0.02}, "moves_for_a_longest_of_1": {"Si#1": "-0.04 0.04 0.45", "H#2": "0.27 -0.09 -0.27", "O#4": "-0.17 0.10 0.03", "O#5": "0.00 -0.27 0.07", "O#6": "0.23 0.13 0.05", "O#7": "0.01 -0.03 -1.00"}, "changes_of_bonds_with_those_moves": {"H#2–La#8": -0.23, "H#2–La#9": -0.31, "H#2–La#10": 0.29, "Si#1–O#5": 0.19, "Si#1–O#6": 0.18, "Si#1–O#7": 1.45}, "direction_of_Si#1's_move": "7° from the c axis", "isotopes_in_r²SCAN": [{"change": "³⁰Si in place of ²⁸Si at Si#1", "wavenumber_cm⁻¹": 801, "shift_cm⁻¹": -4.3}, {"change": "¹⁸O in place of ¹⁶O at O#7", "wavenumber_cm⁻¹": 776, "shift_cm⁻¹": -29.5}]}, {"r²SCAN_wavenumber_cm⁻¹": 789, "degeneracy": 1, "lies": "43% above the host's phonon bands", "shares_of_its_kinetic_energy": {"O#4": 0.3, "O#6": 0.25, "O#5": 0.22, "Si#1": 0.2}, "moves_for_a_longest_of_1": {"Si#1": "0.03 -0.06 -0.61", "H#2": "-0.35 0.19 0.42", "O#4": "-0.83 0.48 0.29", "O#5": "0.02 -0.81 0.30", "O#6": "0.75 0.44 0.29", "O#7": "0.00 0.00 0.15"}, "changes_of_bonds_with_those_moves": {"H#2–La#8": 0.38, "H#2–La#9": 0.39, "H#2–La#10": -0.39, "Si#1–O#4": 1.16, "Si#1–O#5": 0.96, "Si#1–O#6": 1.06, "Si#1–O#7": -0.76}, "isotopes_in_r²SCAN": [{"change": "³⁰Si in place of ²⁸Si at Si#1", "wavenumber_cm⁻¹": 782, "shift_cm⁻¹": -7.0}]}, {"r²SCAN_wavenumber_cm⁻¹": 657, "degeneracy": 1, "lies": "19% above the host's phonon bands", "motion": "H#2 moves across its bond to O#3: a bend, or wag.", "shares_of_its_kinetic_energy": {"H#2": 0.85, "O#6": 0.04, "O#5": 0.04, "O#3": 0.03}, "moves_for_a_longest_of_1": {"H#2": "-0.48 -0.88 0.04", "O#5": "-0.02 -0.05 -0.01", "O#6": "-0.04 -0.04 0.01"}, "changes_of_bonds_with_those_moves": {"H#2–La#8": -0.71, "H#2–La#9": 0.72, "H#2–La#10": -0.7}, "direction_of_H#2's_move": "87° from the c axis", "isotopes_in_r²SCAN": [{"change": "D in place of H at H#2", "no_value": "It then mixes with other modes, or no longer counts as local."}]}], "light_atoms_in_r²SCAN": [{"atom": "H#2", "neighbours_Å": {"O#3": 0.975, "La#8": 2.765, "La#9": 2.806, "La#10": 2.946}, "nearest_N_O_or_F_that_it_faces": "O#5, at 2.10 Å from it and 2.92 Å from O#3, with an angle of 142° at the H", "principal_axes": [{"axis": "-0.65 0.33 -0.69", "force_constant_eV/Å²": 44.3, "own_wavenumber_cm⁻¹": 3457, "quartiles_cm⁻¹": [3560, 3560, 3560]}, {"axis": "0.59 -0.36 -0.73", "force_constant_eV/Å²": 2.52, "own_wavenumber_cm⁻¹": 824, "quartiles_cm⁻¹": [830, 830, 830]}, {"axis": "0.48 0.87 -0.04", "force_constant_eV/Å²": 1.54, "own_wavenumber_cm⁻¹": 644, "quartiles_cm⁻¹": [660, 660, 660]}], "harmonic_zero_point_energy_saved_by_D_meV": 87}, {"atom": "Si#1", "neighbours_Å": {"O#4": 1.647, "O#5": 1.648, "O#6": 1.65, "O#7": 1.669}, "principal_axes": [{"axis": "-0.83 0.54 -0.18", "force_constant_eV/Å²": 44.7, "own_wavenumber_cm⁻¹": 659, "quartiles_cm⁻¹": [280, 550, 880]}, {"axis": "0.55 0.83 -0.06", "force_constant_eV/Å²": 41.8, "own_wavenumber_cm⁻¹": 637, "quartiles_cm⁻¹": [270, 550, 870]}, {"axis": "-0.12 0.14 0.98", "force_constant_eV/Å²": 35.8, "own_wavenumber_cm⁻¹": 590, "quartiles_cm⁻¹": [310, 490, 790]}]}], "bonds_by_method_Å": {"H#2–O#3": {"r²SCAN": 0.975, "PBEsol": 1.003, "RPBE": 0.981}, "H#2···O#5": {"r²SCAN": 2.095, "PBEsol": 1.8, "RPBE": 2.076}, "mean from Si#1 to O#4, O#5, O#6 and O#7": {"r²SCAN": 1.653, "PBEsol": 1.666, "RPBE": 1.667}}, "host_crystal": {"primitive_cell_Å": ["3.9352 0.0000 0.0000", "-1.9676 3.4080 0.0000", "0.0000 0.0000 6.1270"], "supercell_matrices": {"120 sites": [[2, 4, 0], [2, -2, 0], [-1, -2, -2]]}}, "run_times": ["r²SCAN relaxation, force constants and local modes, in VASP, in the small cell (71 atoms): 12,149 s on 16 vCPUs (AMD EPYC).", "r²SCAN relaxation, force constants and local modes, in VASP, in the main cell (121 atoms): 23,519 s on 32 vCPUs (AMD EPYC).", "r²SCAN relaxation and displacements, in VASP, in the small cell (71 atoms): 8,494 s on 16 vCPUs (Intel Xeon).", "PBEsol relaxation and displacements, in VASP, in the main cell (121 atoms): 9,130 s on 16 vCPUs (Intel Xeon).", "RPBE relaxation and displacements, in VASP, in the main cell (121 atoms): 7,870 s on 16 vCPUs (AMD EPYC).", "r²SCAN single point at another spin, in VASP, in the main cell (121 atoms): 1,348 s on 32 vCPUs (AMD EPYC)."]}